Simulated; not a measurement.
{"formula": "TaNbSe4", "space_group": "P-6m2", "property": "a calculation that gave no result", "of": {"calculation": "magnetocrystalline anisotropy", "settings": {"functional": "r2SCAN", "self-consistent": false}}, "method": {"name": "magnetocrystalline anisotropy, for the crystal as relaxed in r²SCAN+rVV10", "program": "dft"}, "notes": ["The remaining notes are on the crystal's structure and ground state.", "r²SCAN+rVV10 can choose the wrong magnetic order, or give one to a crystal that really has none."], "caution": "The crystal's structure or ground state is in some doubt; see the notes after the results.", "structure": {"cell": {"a": 3.461, "c": 12.892}, "sites": [["Ta", "1a", 0, 0, 0], ["Nb", "1b", 0, 0, 0.5], ["Se", "2h", "1/3", "2/3", 0.129], ["Se", "2i", "2/3", "1/3", 0.3704]], "relaxed_in": "r²SCAN+rVV10", "starting_structure": "a guess, made by putting other elements into another crystal's structure, and relaxing or resizing it with learned potentials"}, "ground_state": {"method": "r²SCAN+rVV10", "program": "dft", "energy_above_hull_meV_per_atom": 0, "magnetic_order": "antiferromagnetic"}, "notes_on_the_results": {"notes": ["The anisotropy is not settled, since second variation couldn't be solved, and self-consistent runs alone aren't made for an order of so low a symmetry. The finest k-mesh has 32 points, with a smearing of 0.05 eV.", "The remaining notes are on the crystal's structure and ground state.", "In its magnetic order, a distortion shifts atoms by up to 0.01 Å, which is averaged out in the structure that is given.", "Calculated moments can open a gap as narrow as this crystal's in one that is really a metal, as r²SCAN's do in TaSe₂, though a real gap may also be wider."]}, "run_times": {"this_calculation": ["r²SCAN single point with force-theorem magnetic anisotropy, stopped by an error (24 atoms, 32 k-points, spin-polarised): 2.6 min on 16 vCPUs (AMD EPYC).", "r²SCAN single point (24 atoms, 32 k-points, spin-polarised): 69 s on 16 vCPUs (AMD EPYC).", "pymatgen, Ewald sums of magnetic dipoles: 2 s on 4 vCPUs (Intel Xeon).", "Together these used 61 vCPU-minutes."]}}